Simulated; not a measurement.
{"material": "P4₁2₁2 Ti₅Si₄(001) on P4/nmm ThOTe(001)", "family": "metals on semiconductors and insulators", "design": {"substrate": "ThOTe", "film": "Ti5Si4", "fit": 1}, "method": "One abrupt interface between two stoichiometric slabs in vacuum, at 0 K, with the film strained to the substrate. Indices are on the axes of each space group's standard setting. Each crystal was relaxed beforehand in r²SCAN+rVV10 in VASP. The learned potential PET-MAD ranked its faces and endings, and with D3 chose the arrangement, and but for magnetic metals and some other magnets set the film's thinning and inner displacements and each slab's far face, which DFT holds as they are. r²SCAN+rVV10 in our DFT code (PAW, 480 eV, dipole correction) relaxed up to 6 Å on each side of the interface, and the same atoms of each slab alone, for up to three pairs of endings. The values are those of the pair with the highest work of separation less the cost of its two cuts, which is the potential's less what the bare slabs gain in DFT. Band edges are those of the unstrained bulk crystals in HSE06, plus any spin–orbit shift from r²SCAN in VASP, lined up by the atoms' potentials in each slab's middle, and followed to the interface along any field there.", "check_against_measurements": {"summary": "The barriers were compared with published measurements on 249 pairs, whatever face was measured and with a pair's two barriers related by its measured gap, and were 0.45 eV off for electrons and 0.53 for holes (root mean square), with the largest misses on wide gaps. Their differences between two substrates under one metal beat predicting none, though for electrons only narrowly without the gaps of over 5 eV, but those between two metals on one substrate didn't: they were 0.44 eV off against 0.38, though 70% of those measured at 0.2 eV or more had the right sign. The works were compared with those of 62 pairs, mostly from liquid drops on ceramics or glass and then raised by 28% (the median by which the solid metals' calculated surface energies exceed their liquids' measured surface tensions), and were 0.76 J/m² too high on average, most of all on nitrides, SiC and diamond, and their differences were worse than predicting none (1.04 against 0.54 J/m²). The dipole is unchecked. Where two metals' barriers were calculated to differ by 0.65 eV or more, the measured difference was typically a third of that, so a ranking of metals is the calculation's, and may not hold in real contacts. The 25 electron barriers that were calculated at 0.6 eV or less, with 1.5 eV or more for holes, were 0.5 eV too low on average. About a fifth of the library was added after this comparison: most of its magnets, ordered alloys and semimetals, every crystal of over 24 atoms, and those with Pr, Nd or a noble gas. Eleven electron barriers with those metals, seven of them Cr's, were then 0.77 eV off, or 0.43 without Cr on BN, which was 2.2 eV too low. Three more were stopped unfinished.", "properties": {"electron barrier": {"bar": "missed, with an error in a change of substrate of 0.63 eV, against a bar of 0.40 and 1.31 for predicting no change", "least_change_taken_as_resolved": "0.65 eV"}, "hole barrier": {"bar": "missed, with an error in a change of substrate of 0.80 eV, against a bar of 0.40 and 1.71 for predicting no change", "least_change_taken_as_resolved": "0.8 eV"}}, "failed": {"a barrier's change between two metals on one substrate": "an error of 0.44 eV, against a bar of 0.40 and 0.38 for predicting no change", "work of separation": "an error in a change of 1.04 J/m², against a bar of 0.45 and 0.54 for predicting no change"}}, "known_limit": "Against measurements of liquid metals on crystals with a gap, this method's works of separation did worse than predicting no change. They are those of ideal, clean faces, and can be many times the measured ones, above all on diamond, SiC and nitrides.", "warnings": ["Only those faces of Ti₅Si₄ that have small cells were tried, so it may have one of lower energy.", "Nothing tests how far the two crystals would react in time, or whether this interface could be grown. Other faces, endings or oxygen contents can give very different values."], "caution": "Some of these results are doubtful; see the notes after them.", "substrate": {"formula": "ThOTe", "space_group": "P4/nmm", "lattice_lengths_A": [4.131, 4.131, 7.666], "face": "(001)", "cells_in_the_ending": 1, "outer_planes_before_relaxing": "Te, Th at 1.5 Å, O₂ at 2.8 Å", "on_the_relaxed_bare_face": "each element's outermost atom lies at a depth of 0.0 Å for Te, 1.6 Å for Th and 2.9 Å for O", "hse06_gap_eV": 0.54, "r2scan_rvv10_gap_without_spin_orbit_coupling_eV": 0.61, "spin_orbit_coupling_included": true, "bare_ionisation_energy_eV": 5.44, "bare_electron_affinity_eV": 4.9}, "film": {"formula": "Ti5Si4", "space_group": "P4_12_12", "lattice_lengths_A": [6.679, 6.679, 12.144], "face": "(001)", "cells_in_the_ending": 1, "outer_planes_before_relaxing": "Ti, Ti at 0.4 Å, Si₂ at 0.9 Å, Ti₂ at 1.5 Å", "on_the_relaxed_bare_face": "each element's outermost atom lies at a depth of 0.0 Å for Ti and 0.4 Å for Si", "note": "The lattice lengths are the unstrained crystal's, and the bare levels the strained film's.", "bare_work_function_eV": 3.54}, "fit": "2 cells of Ti₅Si₄(001) on 5 of ThOTe(001), with [1-10] along [120], in 85.3 Å² and 162 atoms; the film is strained by −2.2% and −2.2% in the plane and +1.2% along its normal", "values": {"electron_barrier_eV": -0.24, "hole_barrier_eV": 0.78, "work_of_separation_J_per_m2": 0.89, "shortest_distance_across_A": 2.69, "interface_dipole_eV": -1.12}, "standard_errors": {"electron_barrier_eV": 0.24, "hole_barrier_eV": 0.24, "interface_dipole_eV": 0.24}, "definitions": {"electron_barrier_eV": "The substrate's conduction edge less the Fermi level.", "hole_barrier_eV": "The Fermi level less the substrate's valence edge.", "work_of_separation_J_per_m2": "The energy to part the interface into two relaxed slabs, with the film still strained.", "shortest_distance_across_A": "The shortest distance between an atom of the substrate and one of the film.", "interface_dipole_eV": "How far joining raises the film's levels against the substrate's, from where a common vacuum level puts them.", "standard_errors": "Rough allowances for tied endings, a field in a slab, charge in r²SCAN's bands or a semimetal's gap on the k-mesh. They aren't statistical, and leave out the method's own error."}, "search": ["the learned potential PET-MAD, with D3's dispersion, relaxed 48 placings of 3 pairs of endings, and has a work of separation of 1.26 J/m² for this one", "ThOTe ends, before relaxing and in one cell of its face, in Te, Th at 1.5 Å, O₂ at 2.8 Å", "Ti₅Si₄ ends, before relaxing and in one cell of its face, in Ti, Ti at 0.4 Å, Si₂ at 0.9 Å, Ti₂ at 1.5 Å", "Ti₅Si₄ is chiral, and the search may have laid it in either hand"], "other_endings": ["in the same DFT with Ti₅Si₄ ending in Si, Ti at 0.4 Å, Ti at 0.8 Å, Ti at 1.2 Å (the cut goes through a plane of Si₂, and leaves it partly filled, with Si), which ranks 0.10 J/m² behind: electron barrier −0.20 eV, hole barrier 0.75 eV, dipole −0.68 eV and work of separation 0.92 J/m², with a bare work function of 4.02 eV for Ti₅Si₄ and Si–Te nearest across (its joined cell's furthest atom, of Si, moved 0.86 Å; less sure, for charge in r²SCAN's own bands and a negative barrier)", "in the same DFT with Ti₅Si₄ ending in Ti, Si₂ at 0.5 Å, Ti₂ at 1.1 Å, Si₂ at 1.8 Å, which ranks 0.13 J/m² behind: electron barrier −0.23 eV, hole barrier 0.77 eV, dipole −0.25 eV and work of separation 0.76 J/m², with a bare work function of 4.43 eV for Ti₅Si₄ and Si–Te nearest across (its joined cell's furthest atom, of Si, moved 0.42 Å; less sure, for charge in r²SCAN's own bands and a negative barrier)"], "bonding": "shortest distance across 2.69 Å (Ti–Te, the film's atom first); contacts within 1.17 times their covalent radii and 0.7 Å of both atoms' shortest: Ti–Te 12.9 per nm² at 2.69–3.47 Å", "structure": {"cell_A": [[4.131, 8.261, 0.0], [-8.261, 4.131, 0.0], [0.0, 0.0, 48.0]], "symbols": "Te Th O O Th Te Te Th O O Th Te Te Th O O Th Te Te Th O O Th Te Te Th O O Th Te Te Th O O Th Te Te Th O O Th Te Te Th O O Th Te Te Th O O Th Te Te Th O O Th Te Te Th O O Th Te Te Th O O Th Te Te Th O O Th Te Te Th O O Th Te Te Th O O Th Te Ti Si Si Ti Ti Si Si Ti Ti Ti Si Si Ti Ti Si Si Ti Ti Ti Si Si Ti Ti Si Si Ti Ti Ti Si Si Ti Ti Si Si Ti Ti Ti Si Si Ti Ti Si Si Ti Ti Ti Si Si Ti Ti Si Si Ti Ti Ti Si Si Ti Ti Si Si Ti Ti Ti Si Si Ti Ti Si Si Ti Ti", "substrate_atoms": 90, "positions_from_the_learned_potential_A": [[-2.07, 4.13, 6.9], [-4.13, 6.2, 8.45], [-4.13, 4.13, 9.7], [-2.07, 6.2, 9.7], [-2.07, 4.13, 10.96], [-4.13, 6.2, 12.43], [-2.07, 4.13, 14.56], [-4.13, 6.2, 16.05], [-4.13, 4.13, 17.33], [-2.07, 6.2, 17.33], [-2.07, 4.13, 18.61], [-4.13, 6.2, 20.1], [-2.07, 4.13, 22.23], [-4.13, 6.2, 23.59], [-4.11, 4.15, 25.03], [-2.07, 6.18, 25.0], [-2.06, 4.13, 26.15], [-4.14, 6.38, 27.86], [-2.07, 8.26, 6.9], [-4.13, 10.33, 8.45], [-4.13, 8.26, 9.7], [-2.07, 10.33, 9.7], [-2.07, 8.26, 10.96], [-4.13, 10.33, 12.43], [-2.07, 8.26, 14.56], [-4.13, 10.33, 16.05], [-4.13, 8.26, 17.33], [-2.07, 10.33, 17.33], [-2.07, 8.26, 18.61], [-4.13, 10.33, 20.1], [-2.07, 8.26, 22.23], [-4.14, 10.33, 23.63], [-4.13, 8.23, 24.91], [-2.01, 10.33, 24.92], [-2.06, 8.25, 26.1], [-4.06, 10.38, 27.49], [-6.2, 4.13, 6.9], [-0.0, 2.06, 8.45], [-4.13, 12.39, 9.7], [-6.2, 6.2, 9.7], [-6.2, 4.13, 10.96], [-0.0, 2.07, 12.43], [-6.2, 4.13, 14.56], [-0.0, 2.07, 16.05], [0.0, 0.0, 17.33], [-6.2, 6.2, 17.33], [-6.2, 4.13, 18.61], [-0.0, 2.07, 20.1], [-6.2, 4.13, 22.23], [-0.01, 2.06, 23.61], [-0.01, 0.01, 24.93], [-6.2, 6.2, 24.97], [-6.21, 4.15, 26.07], [0.04, 1.85, 27.89], [2.06, 4.13, 6.9], [-0.0, 6.2, 8.45], [-0.0, 4.13, 9.7], [2.06, 6.2, 9.7], [2.06, 4.13, 10.96], [-0.0, 6.2, 12.43], [2.07, 4.13, 14.56], [-0.0, 6.2, 16.05], [-0.0, 4.13, 17.33], [2.07, 6.2, 17.33], [2.07, 4.13, 18.61], [-0.0, 6.2, 20.1], [2.07, 4.13, 22.23], [-0.0, 6.19, 23.6], [-0.02, 4.11, 25.02], [2.03, 6.2, 24.94], [-6.19, 8.28, 26.1], [0.02, 6.14, 27.9], [2.06, 8.26, 6.9], [-0.0, 10.33, 8.45], [-0.0, 8.26, 9.7], [-2.07, 2.07, 9.7], [2.06, 8.26, 10.96], [-4.13, 2.07, 12.43], [2.07, 8.26, 14.56], [-4.13, 2.07, 16.05], [-0.0, 8.26, 17.33], [-2.07, 2.07, 17.33], [2.07, 8.26, 18.61], [-4.13, 2.07, 20.1], [2.07, 8.26, 22.23], [-4.12, 2.06, 23.59], [0.0, 8.26, 24.96], [-2.07, 2.08, 25.02], [2.03, 8.26, 26.15], [-0.12, 10.25, 27.86], [-1.13, 5.22, 41.0], [1.17, 4.1, 41.1], [2.8, 8.43, 40.72], [-0.09, 2.18, 40.21], [1.96, 6.23, 40.15], [-0.26, 6.95, 39.47], [-4.04, 9.71, 39.41], [-5.26, 7.32, 39.15], [0.3, 4.53, 38.63], [-2.37, 5.86, 38.18], [-1.16, 8.37, 37.85], [2.57, 5.47, 37.73], [0.68, 6.85, 37.11], [-1.34, 2.74, 37.06], [2.08, 8.77, 36.51], [-0.75, 5.04, 36.34], [1.71, 3.82, 35.97], [-1.72, 7.29, 35.58], [3.14, 6.67, 35.17], [0.66, 7.91, 34.79], [-0.6, 3.38, 34.65], [-1.97, 1.49, 34.09], [0.08, 5.67, 34.03], [2.32, 4.98, 33.41], [-2.24, 6.24, 33.28], [-0.97, 8.71, 32.93], [1.72, 7.37, 32.51], [-3.85, 10.12, 32.06], [-5.04, 7.67, 31.73], [-0.53, 6.43, 31.66], [1.37, 5.05, 30.95], [-0.71, 0.83, 30.87], [0.07, 3.1, 30.69], [2.74, 6.87, 30.14], [0.34, 8.13, 29.98], [-4.5, 8.69, 29.51], [-3.2, 11.42, 41.0], [-0.89, 10.3, 41.1], [-3.4, 6.37, 40.72], [-2.15, 8.38, 40.21], [-4.23, 4.17, 40.15], [-6.46, 4.88, 39.47], [-1.97, 3.51, 39.41], [0.93, 9.38, 39.15], [-1.77, 10.73, 38.63], [3.83, 7.92, 38.18], [0.91, 2.18, 37.85], [-3.63, 3.41, 37.73], [-5.51, 4.79, 37.11], [-3.41, 8.94, 37.06], [-4.11, 6.71, 36.51], [-2.82, 11.23, 36.34], [-0.36, 10.01, 35.97], [0.35, 1.1, 35.58], [-3.06, 4.61, 35.17], [-5.51, 5.82, 34.8], [-2.67, 9.57, 34.64], [-4.05, 7.68, 34.09], [-6.11, 3.58, 34.01], [-3.88, 2.89, 33.4], [3.97, 8.3, 33.27], [1.12, 2.49, 32.99], [-4.48, 5.28, 32.48], [-1.76, 3.92, 32.16], [-2.94, 1.49, 31.7], [-6.72, 4.31, 31.63], [-4.85, 2.85, 30.94], [-2.83, 6.95, 30.84], [-2.08, 9.18, 30.44], [-3.42, 4.65, 30.21], [-5.98, 6.1, 30.02], [-2.2, 2.62, 29.51]], "relaxed_positions_A": [[-2.07, 4.13, 6.9], [-4.13, 6.2, 8.45], [-4.13, 4.13, 9.7], [-2.07, 6.2, 9.7], [-2.07, 4.13, 10.96], [-4.13, 6.2, 12.43], [-2.07, 4.13, 14.56], [-4.13, 6.2, 16.05], [-4.13, 4.13, 17.33], [-2.07, 6.2, 17.33], [-2.07, 4.13, 18.61], [-4.13, 6.2, 20.1], [-2.07, 4.13, 22.23], [-4.13, 6.21, 23.65], [-4.11, 4.17, 25.01], [-2.08, 6.2, 25.01], [-2.06, 4.14, 26.26], [-4.15, 6.32, 27.84], [-2.07, 8.26, 6.9], [-4.13, 10.33, 8.45], [-4.13, 8.26, 9.7], [-2.07, 10.33, 9.7], [-2.07, 8.26, 10.96], [-4.13, 10.33, 12.43], [-2.07, 8.26, 14.56], [-4.13, 10.33, 16.05], [-4.13, 8.26, 17.33], [-2.07, 10.33, 17.33], [-2.07, 8.26, 18.61], [-4.13, 10.33, 20.1], [-2.07, 8.26, 22.23], [-4.14, 10.33, 23.7], [-4.12, 8.24, 24.95], [-2.0, 10.34, 24.94], [-2.06, 8.25, 26.21], [-4.07, 10.41, 27.56], [-6.2, 4.13, 6.9], [-0.0, 2.06, 8.45], [-4.13, 12.39, 9.7], [-6.2, 6.2, 9.7], [-6.2, 4.13, 10.96], [0.0, 2.07, 12.43], [-6.2, 4.13, 14.56], [0.0, 2.07, 16.05], [0.0, 0.0, 17.33], [-6.2, 6.2, 17.33], [-6.2, 4.13, 18.61], [0.0, 2.07, 20.1], [-6.2, 4.13, 22.23], [-0.01, 2.06, 23.68], [-0.01, 0.01, 24.95], [-6.21, 6.2, 24.97], [-6.18, 4.16, 26.16], [0.09, 1.97, 27.83], [2.06, 4.13, 6.9], [-0.0, 6.2, 8.45], [0.0, 4.13, 9.7], [2.06, 6.2, 9.7], [2.06, 4.13, 10.96], [0.0, 6.2, 12.43], [2.07, 4.13, 14.56], [0.0, 6.2, 16.05], [0.0, 4.13, 17.33], [2.07, 6.2, 17.33], [2.07, 4.13, 18.61], [0.0, 6.2, 20.1], [2.07, 4.13, 22.23], [0.0, 6.2, 23.67], [-0.02, 4.15, 25.01], [2.02, 6.21, 24.97], [-6.2, 8.28, 26.23], [-0.01, 6.16, 27.9], [2.06, 8.26, 6.9], [-0.0, 10.33, 8.45], [0.0, 8.26, 9.7], [-2.07, 2.07, 9.7], [2.06, 8.26, 10.96], [-4.13, 2.07, 12.43], [2.07, 8.26, 14.56], [-4.13, 2.07, 16.05], [0.0, 8.26, 17.33], [-2.07, 2.07, 17.33], [2.07, 8.26, 18.61], [-4.13, 2.07, 20.1], [2.07, 8.26, 22.23], [-4.13, 2.07, 23.66], [-0.0, 8.26, 25.0], [-2.08, 2.07, 25.05], [2.02, 8.28, 26.28], [-0.13, 10.3, 27.9], [-1.11, 5.14, 41.05], [1.2, 4.01, 41.15], [2.83, 8.35, 40.77], [-0.06, 2.1, 40.27], [1.99, 6.15, 40.2], [-0.23, 6.86, 39.52], [-4.01, 9.62, 39.46], [-5.24, 7.23, 39.2], [0.33, 4.44, 38.69], [-2.34, 5.77, 38.23], [-1.13, 8.29, 37.9], [2.6, 5.39, 37.78], [0.71, 6.76, 37.16], [-1.31, 2.66, 37.11], [2.11, 8.69, 36.56], [-0.73, 4.95, 36.39], [1.73, 3.73, 36.02], [-1.69, 7.21, 35.63], [3.16, 6.59, 35.22], [0.69, 7.83, 34.84], [-0.58, 3.3, 34.7], [-1.96, 1.41, 34.12], [0.1, 5.58, 34.08], [2.33, 4.9, 33.46], [-2.21, 6.17, 33.34], [-0.95, 8.63, 32.98], [1.73, 7.29, 32.54], [-3.83, 10.06, 32.08], [-5.03, 7.63, 31.78], [-0.53, 6.35, 31.73], [1.32, 4.93, 30.97], [-0.74, 0.69, 30.95], [0.07, 2.94, 30.76], [2.71, 6.76, 30.14], [0.35, 8.06, 30.02], [-4.46, 8.65, 29.56], [-3.17, 11.33, 41.05], [-0.86, 10.21, 41.15], [-3.37, 6.28, 40.77], [-2.12, 8.29, 40.27], [-4.2, 4.08, 40.2], [-6.43, 4.8, 39.52], [-1.94, 3.42, 39.46], [0.96, 9.3, 39.2], [-1.74, 10.64, 38.69], [3.86, 7.84, 38.23], [0.94, 2.09, 37.9], [-3.6, 3.32, 37.78], [-5.48, 4.7, 37.16], [-3.38, 8.85, 37.11], [-4.08, 6.62, 36.56], [-2.79, 11.15, 36.39], [-0.33, 9.93, 36.02], [0.38, 1.01, 35.63], [-3.03, 4.52, 35.22], [-5.47, 5.73, 34.85], [-2.64, 9.49, 34.69], [-4.03, 7.6, 34.12], [-6.1, 3.5, 34.06], [-3.87, 2.83, 33.42], [3.99, 8.22, 33.33], [1.17, 2.42, 33.05], [-4.45, 5.2, 32.5], [-1.75, 3.86, 32.18], [-2.94, 1.44, 31.75], [-6.7, 4.24, 31.67], [-4.87, 2.79, 30.9], [-2.8, 6.86, 30.93], [-2.07, 9.09, 30.48], [-3.37, 4.57, 30.17], [-5.93, 6.06, 30.03], [-2.13, 2.53, 29.55]], "largest_force_eV_per_A": 0.033}, "notes_on_the_results": {"warnings": ["The Fermi level has reached r²SCAN's own conduction band, whose carriers hold it back, so the barriers are less sure. The edges are read just behind the relaxed atoms.", "A negative barrier's size isn't reliable, since the edges were corrected after the charge had settled, and the k-mesh misses the band's extremum. It means that there is little or no barrier, and that the other is about the gap."]}, "run_times": ["structure search with the learned potential PET-MAD and D3 (162 atoms): 217 s on 16 vCPUs (Intel Xeon).", "r²SCAN+rVV10 potentials and edges of a bulk crystal in our DFT code (6 atoms): 5 s on 16 vCPUs (AMD EPYC).", "HSE06 band edges of a bulk crystal in our DFT code (6 atoms): 14 s on 16 vCPUs (AMD EPYC).", "r²SCAN+rVV10 relaxation of a slab in our DFT code, 7 runs (72 to 162 atoms): 50 to 1,709 s each on 16 vCPUs (AMD EPYC, Intel Xeon).", "r²SCAN+rVV10 single point of a slab in our DFT code, 3 runs (162 atoms): 297 to 523 s each on 60 vCPUs (Intel Xeon).", "r²SCAN+rVV10 single point of a slab in our DFT code, 4 runs (72 to 90 atoms): 34 to 72 s each on 16 vCPUs (AMD EPYC, Intel Xeon)."]}